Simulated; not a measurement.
{"material": "amorphous Si₈₄Y₁₆ oxide", "family": "silicate, aluminate and oxynitride glasses", "design": {"Al": 0, "Mg": 0, "Sr": 0, "La": 0, "Y": 16, "Sc": 0, "Ta": 0, "Ti": 0, "nitrogen": 0}, "nominal_atomic_percent": {"Si": 28.77, "Y": 5.48, "O": 65.75}, "method": "One small cell of this glass, which a learned potential quenched from the melt. r²SCAN in the DFT code relaxed the atoms without spin, in a cell whose volume the potential had set, and HSE06 was run on the result. A gap lies between a cell's highest filled and lowest empty levels at Γ, so tail and defect states count. The formation energy is from the elements' crystals and O₂ and N₂ molecules, with no correction. The quench is many orders of magnitude faster than any real melt's, and the glass has no hydrogen or pores, so a deposited film may be denser or lighter. This composition may crystallise or unmix when it is really melted.", "check_against_measurements": "None of these values has been checked against measurements.", "atoms_in_the_cell": {"O": 52, "Si": 23, "Y": 4}, "shows_crystalline_order": false, "formation_energy_ev_per_atom": -3.033, "r2scan_gap_ev": 5.335, "hse06_gap_ev": 6.437, "relaxation": {"converged": true, "steps": 12, "energy_change_ev": -0.141, "largest_force_left_ev_per_angstrom": 0.025}, "structure_from_the_learned_potential": {"cubic_cell_side_angstrom": 10.562, "positions_angstrom": {"O": [[2.385, 7.151, 1.586], [2.036, 4.793, 7.276], [8.781, 4.973, 3.914], [5.208, 2.752, 2.808], [0.992, 8.95, 3.085], [9.952, 0.463, 3.502], [0.893, 8.828, 7.79], [5.24, 6.83, 0.853], [2.948, 8.802, 6.257], [6.474, 7.234, 2.939], [7.426, 3.683, 1.844], [1.98, 6.457, 5.233], [9.671, 7.467, 9.328], [10.252, 5.513, 6.177], [1.138, 3.939, 4.837], [9.431, 8.589, 4.616], [4.99, 4.904, 4.269], [2.882, 3.563, 10.519], [5.391, 8.17, 8.985], [10.191, 5.208, 0.036], [7.996, 2.493, 4.1], [8.148, 3.943, 6.267], [7.111, 8.995, 1.184], [8.028, 6.677, 5.832], [4.131, 7.649, 4.348], [6.691, 1.102, 1.452], [4.423, 4.512, 8.606], [7.044, 9.114, 5.457], [5.832, 2.871, 5.562], [7.936, 6.588, 0.618], [1.452, 9.264, 0.463], [5.568, 10.337, 7.237], [10.309, 7.435, 1.342], [8.884, 8.83, 7.248], [7.593, 1.154, 6.279], [1.681, 0.952, 9.725], [2.268, 0.554, 7.255], [4.738, 9.747, 1.391], [2.694, 6.322, 9.382], [3.717, 9.999, 9.087], [10.541, 0.872, 1.07], [3.961, 6.511, 6.933], [3.399, 2.8, 4.584], [4.001, 1.968, 8.776], [2.498, 4.515, 2.644], [9.981, 10.067, 9.462], [5.493, 3.111, 0.138], [5.545, 0.347, 4.646], [0.805, 10.111, 5.44], [6.214, 0.002, 9.749], [9.872, 3.013, 2.416], [1.536, 1.992, 2.989]], "Si": [[1.714, 9.716, 6.682], [8.515, 3.611, 3.048], [7.421, 2.635, 5.606], [2.144, 3.324, 3.708], [0.05, 1.574, 2.51], [6.437, 0.039, 5.927], [1.117, 8.191, 1.688], [8.783, 5.266, 5.535], [9.963, 8.777, 8.454], [9.484, 6.627, 0.152], [0.604, 0.019, 10.448], [4.215, 3.303, 9.691], [5.334, 9.715, 8.673], [6.188, 2.663, 1.536], [1.234, 5.154, 5.901], [3.284, 5.541, 8.067], [6.729, 7.363, 1.342], [4.898, 3.317, 4.321], [8.386, 8.25, 5.812], [2.905, 0.818, 8.701], [6.162, 10.28, 0.776], [3.292, 7.335, 5.701], [10.544, 9.664, 4.147]], "Y": [[4.248, 6.094, 2.785], [3.708, 8.043, 10.361], [1.645, 5.071, 0.605], [5.523, 9.142, 3.521]]}}, "structure_relaxed_by_dft": {"cubic_cell_side_angstrom": 10.562, "positions_angstrom": {"O": [[2.523, 7.242, 1.6], [1.99, 4.799, 7.311], [8.746, 4.964, 3.927], [5.18, 2.481, 2.79], [0.966, 8.924, 3.085], [9.985, 0.48, 3.541], [0.897, 8.802, 7.809], [5.338, 6.827, 0.793], [2.968, 8.794, 6.263], [6.477, 7.459, 2.879], [7.336, 3.683, 1.886], [1.909, 6.481, 5.307], [9.68, 7.444, 9.363], [10.19, 5.523, 6.209], [1.098, 3.971, 4.847], [9.394, 8.616, 4.614], [5.288, 4.761, 3.977], [2.88, 3.615, 0.009], [5.452, 8.23, 8.959], [10.182, 5.108, 10.516], [7.912, 2.509, 4.147], [8.06, 3.99, 6.286], [7.259, 8.98, 0.892], [7.983, 6.705, 5.8], [4.11, 7.557, 4.376], [6.819, 1.068, 1.404], [4.406, 4.484, 8.617], [7.033, 9.161, 5.513], [5.756, 2.848, 5.588], [8.018, 6.53, 0.733], [1.432, 9.277, 0.484], [5.482, 10.381, 7.206], [10.497, 7.243, 1.306], [8.906, 8.8, 7.263], [7.564, 1.198, 6.337], [1.652, 0.951, 9.74], [2.247, 0.543, 7.263], [4.884, 9.72, 1.376], [2.713, 6.318, 9.403], [3.709, 10.001, 9.1], [10.53, 0.878, 1.098], [3.94, 6.475, 6.946], [3.396, 2.927, 4.574], [3.934, 1.984, 8.8], [2.501, 4.617, 2.678], [9.962, 10.046, 9.485], [5.46, 3.049, 0.157], [5.551, 0.382, 4.651], [0.816, 10.062, 5.449], [6.182, 0.106, 9.695], [9.775, 2.991, 2.442], [1.509, 2.092, 2.972]], "Si": [[1.715, 9.688, 6.708], [8.428, 3.605, 3.081], [7.351, 2.668, 5.656], [2.13, 3.416, 3.711], [0.03, 1.605, 2.534], [6.424, 0.089, 5.943], [1.187, 8.174, 1.683], [8.73, 5.283, 5.542], [9.968, 8.752, 8.483], [9.519, 6.534, 0.146], [0.576, 0.019, 10.468], [4.185, 3.301, 9.727], [5.33, 9.769, 8.657], [6.185, 2.576, 1.531], [1.176, 5.158, 5.944], [3.267, 5.51, 8.085], [6.797, 7.433, 1.288], [4.942, 3.227, 4.235], [8.36, 8.272, 5.823], [2.879, 0.805, 8.719], [6.277, 10.27, 0.695], [3.258, 7.298, 5.728], [10.539, 9.654, 4.156]], "Y": [[4.379, 6.086, 2.737], [3.792, 8.036, 10.333], [1.635, 5.146, 0.616], [5.341, 9.205, 3.54]]}}, "run_times": ["a learned potential's quench at 7 K/ps in LAMMPS, 4 melts to a run, 4 runs (400 atoms): 3,727 to 3,817 s each on 4 vCPUs (AMD EPYC).", "a learned potential's quench of 6 small cells in LAMMPS (79 atoms): 178 s on 4 vCPUs (AMD EPYC).", "r²SCAN relaxation, 6 runs (79 to 81 atoms): 27 to 95 s each on 16 vCPUs (Intel Xeon).", "r²SCAN single point, 6 runs (79 to 81 atoms): 7 to 13 s each on 16 vCPUs (Intel Xeon).", "HSE06 single point, 6 runs (79 to 81 atoms): 21 to 47 s each on 16 vCPUs (Intel Xeon)."]}